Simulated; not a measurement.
{"series": "added HX (4.4 per nm², or 1/3 for each (1×1) cell of the unreconstructed face), on hydroxylated MgO(111), with 13.1 bridging OH per nm²", "what_changes": "the halogen X", "about": "These values are gathered from the members' own records, and the series may have further members that aren't given here. A pair of members is compared in the methods that have both. The methods disagree on it if two put it in opposite orders, each by more than any stated margin, and it's otherwise too close to tell if one is within that margin. Signs are counted likewise. A percentage is null where the mean size is within the margin. Agreement between methods doesn't show that they're right.", "quantities": [{"quantity": "the mean energy of HX(g) → HX(surface, split or whole), in eV", "methods_and_checks": ["r²SCAN+rVV10, on the lowest structures that a search on learned potentials and DFT's relaxations found. A mean or a change counts from the starting surface. RPBE, rev-vdW-DF2 and HSE06 are single points on the r²SCAN+rVV10 structures and lattice, and of those only rev-vdW-DF2 has dispersion. The cell keeps the untreated lattice, so a modified layer can be strained. Energies have no zero-point, thermal or spin–orbit terms, and none is a barrier. These values haven't been checked against measurements."], "members": [{"member": "F", "note": "Back bonds broken in the cell: 12 (12 of them to the starting surface's bridging OH, NHₓ or F). Added atoms that lie beneath a neighbour, other than H on N, O or a halogen: 0. Still whole: 0 of the 4 HF. Formed, and still on the surface: 4 H₂O.", "r²SCAN+rVV10": -1.56, "RPBE": -1.28, "rev-vdW-DF2": -1.48, "HSE06": -1.41}, {"member": "Cl", "note": "Back bonds broken in the cell: 6 (6 of them to the starting surface's bridging OH, NHₓ or F). Added atoms that lie beneath a neighbour, other than H on N, O or a halogen: 0. Still whole: 0 of the 4 HCl. Formed, and still on the surface: 2 H₂O (1 bonded to an atom of the surface) and 1 H₃O⁺.", "r²SCAN+rVV10": -0.86, "RPBE": -0.37, "rev-vdW-DF2": -0.78, "HSE06": -0.66}], "agreement": {"margin": 0.03, "all methods": {"on_each_member's_sign": {"agree": 2, "disagree": 0}, "on_each_pair's_order": {"agree": 1, "disagree": 0}}, "RPBE against r²SCAN+rVV10": {"on_each_member's_sign": {"agree": 2, "disagree": 0}, "on_each_pair's_order": {"agree": 1, "disagree": 0}, "mean_difference": 0.385, "mean_absolute_difference_as_percent_of_the_mean_size": 31.8, "mean_absolute_difference_in_changes_between_members_as_percent_of_their_mean_size": 30.0}, "rev-vdW-DF2 against r²SCAN+rVV10": {"on_each_member's_sign": {"agree": 2, "disagree": 0}, "on_each_pair's_order": {"agree": 1, "disagree": 0}, "mean_difference": 0.08, "mean_absolute_difference_as_percent_of_the_mean_size": 6.6, "mean_absolute_difference_in_changes_between_members_as_percent_of_their_mean_size": 0.0}, "HSE06 against r²SCAN+rVV10": {"on_each_member's_sign": {"agree": 2, "disagree": 0}, "on_each_pair's_order": {"agree": 1, "disagree": 0}, "mean_difference": 0.175, "mean_absolute_difference_as_percent_of_the_mean_size": 14.5, "mean_absolute_difference_in_changes_between_members_as_percent_of_their_mean_size": 7.1}}}, {"quantity": "the rise of the vacuum level over the slab's inside, in eV", "methods_and_checks": ["r²SCAN+rVV10, on the lowest structures that a search on learned potentials and DFT's relaxations found. A mean or a change counts from the starting surface. RPBE, rev-vdW-DF2 and HSE06 are single points on the r²SCAN+rVV10 structures and lattice, and of those only rev-vdW-DF2 has dispersion. The cell keeps the untreated lattice, so a modified layer can be strained. Energies have no zero-point, thermal or spin–orbit terms, and none is a barrier. These values haven't been checked against measurements. A rebuilt layer's shift of levels depends on the structure that its search ended in, which all the methods share. In 76 such layers a second search moved it by a mean 22% (0.24 eV) in r²SCAN+rVV10, and by up to 2 eV, with a change of sign. It moved 78 plain overlayers' shifts by a mean 4%, and seven of those by 0.05 to 0.5 eV."], "members": [{"member": "F", "r²SCAN+rVV10": 2.48, "RPBE": 2.38, "rev-vdW-DF2": 2.4, "HSE06": 2.56}, {"member": "Cl", "r²SCAN+rVV10": 3.41, "RPBE": 3.31, "rev-vdW-DF2": 3.28, "HSE06": 3.49}], "agreement": {"margin": 0.03, "all methods": {"on_each_member's_sign": {"agree": 2, "disagree": 0}, "on_each_pair's_order": {"agree": 1, "disagree": 0}}, "RPBE against r²SCAN+rVV10": {"on_each_member's_sign": {"agree": 2, "disagree": 0}, "on_each_pair's_order": {"agree": 1, "disagree": 0}, "mean_difference": -0.1, "mean_absolute_difference_as_percent_of_the_mean_size": 3.4, "mean_absolute_difference_in_changes_between_members_as_percent_of_their_mean_size": 0.0}, "rev-vdW-DF2 against r²SCAN+rVV10": {"on_each_member's_sign": {"agree": 2, "disagree": 0}, "on_each_pair's_order": {"agree": 1, "disagree": 0}, "mean_difference": -0.105, "mean_absolute_difference_as_percent_of_the_mean_size": 3.6, "mean_absolute_difference_in_changes_between_members_as_percent_of_their_mean_size": 5.4}, "HSE06 against r²SCAN+rVV10": {"on_each_member's_sign": {"agree": 2, "disagree": 0}, "on_each_pair's_order": {"agree": 1, "disagree": 0}, "mean_difference": 0.08, "mean_absolute_difference_as_percent_of_the_mean_size": 2.7, "mean_absolute_difference_in_changes_between_members_as_percent_of_their_mean_size": 0.0}}}, {"quantity": "the energy to take off MgX₂(g), in eV", "methods_and_checks": ["r²SCAN+rVV10. Each value is one local removal from the lowest structure that a search found, with ligands from within 5 Å. What stays behind was only relaxed, so a value is an upper bound, and can jump by several eV between members with the atom that was within reach and how well its hole heals. All the methods share those structures, so their agreement doesn't make such a jump a trend in etching. None has been checked against a measurement. RPBE, rev-vdW-DF2 and HSE06 are single points on the r²SCAN+rVV10 structures and lattice, and of those only rev-vdW-DF2 has dispersion. The cell keeps the untreated lattice, so a modified layer can be strained. Energies have no zero-point, thermal or spin–orbit terms, and none is a barrier."], "members": [{"member": "F", "note": "Bonds cut: 5 Mg–O and 5 Mg–F. It had 1 of its 2 ligands, and took 1 from other atoms.", "r²SCAN+rVV10": 7.94, "RPBE": 5.55, "rev-vdW-DF2": 6.98, "HSE06": 7.0}, {"member": "Cl", "note": "Bonds cut: 5 Mg–O and 2 Mg–Cl. It had 1 of its 2 ligands, and took 1 from other atoms.", "r²SCAN+rVV10": 4.12, "RPBE": 1.89, "rev-vdW-DF2": 3.55, "HSE06": 3.19}], "agreement": {"margin": 0.03, "all methods": {"on_each_member's_sign": {"agree": 2, "disagree": 0}, "on_each_pair's_order": {"agree": 1, "disagree": 0}}, "RPBE against r²SCAN+rVV10": {"on_each_member's_sign": {"agree": 2, "disagree": 0}, "on_each_pair's_order": {"agree": 1, "disagree": 0}, "mean_difference": -2.31, "mean_absolute_difference_as_percent_of_the_mean_size": 38.3, "mean_absolute_difference_in_changes_between_members_as_percent_of_their_mean_size": 4.2}, "rev-vdW-DF2 against r²SCAN+rVV10": {"on_each_member's_sign": {"agree": 2, "disagree": 0}, "on_each_pair's_order": {"agree": 1, "disagree": 0}, "mean_difference": -0.765, "mean_absolute_difference_as_percent_of_the_mean_size": 12.7, "mean_absolute_difference_in_changes_between_members_as_percent_of_their_mean_size": 10.2}, "HSE06 against r²SCAN+rVV10": {"on_each_member's_sign": {"agree": 2, "disagree": 0}, "on_each_pair's_order": {"agree": 1, "disagree": 0}, "mean_difference": -0.935, "mean_absolute_difference_as_percent_of_the_mean_size": 15.5, "mean_absolute_difference_in_changes_between_members_as_percent_of_their_mean_size": 0.3}}}, {"quantity": "the energy to take off H₂O(g), in eV", "methods_and_checks": ["r²SCAN+rVV10. Each value is one local removal from the lowest structure that a search found, with ligands from within 5 Å. What stays behind was only relaxed, so a value is an upper bound, and can jump by several eV between members with the atom that was within reach and how well its hole heals. All the methods share those structures, so their agreement doesn't make such a jump a trend in etching. None has been checked against a measurement. RPBE, rev-vdW-DF2 and HSE06 are single points on the r²SCAN+rVV10 structures and lattice, and of those only rev-vdW-DF2 has dispersion. The cell keeps the untreated lattice, so a modified layer can be strained. Energies have no zero-point, thermal or spin–orbit terms, and none is a barrier."], "members": [{"member": "F", "note": "Bonds cut: none. It had 2 of its 2 ligands already.", "r²SCAN+rVV10": 0.87, "RPBE": 0.43, "rev-vdW-DF2": 0.81, "HSE06": 0.67}, {"member": "Cl", "note": "Bonds cut: none. It had 2 of its 2 ligands already.", "r²SCAN+rVV10": 0.92, "RPBE": 0.47, "rev-vdW-DF2": 0.83, "HSE06": 0.71}], "agreement": {"margin": 0.03, "all methods": {"on_each_member's_sign": {"agree": 2, "disagree": 0}, "on_each_pair's_order": {"agree": 0, "disagree": 0, "too_close_to_tell": 1}}, "RPBE against r²SCAN+rVV10": {"on_each_member's_sign": {"agree": 2, "disagree": 0}, "on_each_pair's_order": {"agree": 1, "disagree": 0}, "mean_difference": -0.445, "mean_absolute_difference_as_percent_of_the_mean_size": 49.7, "mean_absolute_difference_in_changes_between_members_as_percent_of_their_mean_size": 20.0}, "rev-vdW-DF2 against r²SCAN+rVV10": {"on_each_member's_sign": {"agree": 2, "disagree": 0}, "on_each_pair's_order": {"agree": 0, "disagree": 0, "too_close_to_tell": 1}, "mean_difference": -0.075, "mean_absolute_difference_as_percent_of_the_mean_size": 8.4, "mean_absolute_difference_in_changes_between_members_as_percent_of_their_mean_size": 60.0}, "HSE06 against r²SCAN+rVV10": {"on_each_member's_sign": {"agree": 2, "disagree": 0}, "on_each_pair's_order": {"agree": 1, "disagree": 0}, "mean_difference": -0.205, "mean_absolute_difference_as_percent_of_the_mean_size": 22.9, "mean_absolute_difference_in_changes_between_members_as_percent_of_their_mean_size": 20.0}}}]}